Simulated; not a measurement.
{"formula": "Ti3Ir2Au3", "space_group": "P-62m", "property": "plasma frequency and Fermi velocity", "method": {"name": "r²SCAN", "program": "The DFT code and BoltzTraP2 26.3.1", "known_error": "In our tests on 28 metals, its plasma frequencies missed the measured ones by 13% in the median and were mostly too high, most of all in the magnets Fe and FeSn, at 1.7 and 2.6 times the measured."}, "notes": ["BoltzTraP2 interpolated the bands from 336 irreducible k-points. The sums over the Fermi surface are at 300 K, without spin–orbit coupling. The plasma frequency is Drude's, unscreened. All electrons are taken to have one mean free path λ, which isn't calculated. Correlations that make electrons heavier are left out."], "structure": {"cell": {"a": 7.145, "c": 2.95}, "sites": [["Ti", "3f", 0.4121, 0, 0], ["Ir", "2d", "1/3", "2/3", 0.5], ["Au", "3g", 0.7706, 0, 0.5]], "relaxed_in": "r²SCAN", "starting_structure": "a guess, made by putting other elements into a known structure and scaling its cell"}, "values": {"plasma_frequency_eV": 2.8, "rms_fermi_velocity_1e5_m_per_s": 2.71, "resistivity_times_mean_free_path_1e-16_ohm_m2": 18.8, "lowest_plasma_frequency_eV": 2.32, "highest_plasma_frequency_eV": 3.02, "resistivity_times_mean_free_path_along_best_axis_1e-16_ohm_m2": 16.2, "resistivity_times_mean_free_path_along_worst_axis_1e-16_ohm_m2": 28.1}, "ground_state": {"method": "r²SCAN", "program": "dft", "energy_above_hull_meV_per_atom": 24, "magnetic_order": "none"}, "notes_on_the_results": {"notes": ["The plasma frequency is 3.02 eV in the ab plane and 2.32 along c, with a root mean square of 2.80. On their own k-mesh, these sums have 0.67 states per eV and atom at the Fermi level.", "The resistivity times λ is 16.2 × 10⁻¹⁶ Ω m² in the ab plane and 28.1 along c, with a harmonic mean of 18.8."]}, "run_times": {"this_property": ["r²SCAN single point with band energies, 2 runs (8 atoms, 468 k-points): 21 s (bands at 72 k-points) and 31 s (bands at 144 k-points) on 4 vCPUs (AMD EPYC).", "r²SCAN single point with band energies, 3 runs (8 atoms, 468 k-points): from 17 s to 21 s (both of those: bands at 320 k-points) on 16 vCPUs, summing to 57 s.", "BoltzTraP2, band interpolation and Boltzmann transport, 3 runs (8 atoms, 7 bands): from 3 s (72 irreducible k-points) to 4 s (336 irreducible k-points) on 4 vCPUs (AMD EPYC), summing to 10 s.", "Together these used 19 vCPU-minutes."]}}